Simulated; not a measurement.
{"series": "Ordered monolayers: R = undec-10-enyl; Si–H* + R–CH=CH₂ → Si–CH₂CH₂R*", "what_changes": "the face", "about": "These values are gathered from the members' own records, and the series may have further members that aren't given here. A pair of members is compared in the methods that have both. The methods disagree on it if two put it in opposite orders, each by more than any stated margin, and it's otherwise too close to tell if one is within that margin. Signs are counted likewise. A percentage is null where the mean size is within the margin. Agreement between methods doesn't show that they're right.", "quantities": [{"quantity": "the energy of the equation, per molecule, in eV", "methods_and_checks": ["Plane-wave PAW DFT in VASP 6.6.1, at 0 K with no vibrations. rev-vdW-DF2 relaxed the structures, and r²SCAN+rVV10, optB88-vdW and BEEF-vdW are single points on those. Each member's value is that of its density nearest to close packing, of up to three, leaving out any so crowded that a sparser layer is over 0.1 eV lower per molecule and lower even per area, and if possible any with an unbound molecule. Its note gives that density, which also moves its values. These calculations missed our marks against measured monolayers, as their changes of work function are off by 69 to 87%, mostly too negative, and their energies are unchecked. A second, harder search of 55 random layers found a packing over 0.1 eV lower for 3 of them, by up to 0.3 eV (16%). It moved their changes of work function, which depend strongly on the packing, by about 0.14 eV (12%) on average, and by up to 1.6 eV."], "members": [{"member": "Si(100)-(2×1), with one H on each dimer atom", "note": "At 3.38 molecules per nm².", "rev-vdW-DF2": -2.27, "r²SCAN+rVV10": -2.38, "optB88-vdW": -2.64, "BEEF-vdW": -1.73}, {"member": "Si(111), with one H on each top Si atom", "note": "At 3.91 molecules per nm².", "rev-vdW-DF2": -2.25, "r²SCAN+rVV10": -2.33, "optB88-vdW": -2.62, "BEEF-vdW": -1.86}], "agreement": {"margin": 0.1, "all methods": {"on_each_member's_sign": {"agree": 2, "disagree": 0}, "on_each_pair's_order": {"agree": 0, "disagree": 0, "too_close_to_tell": 1}}, "r²SCAN+rVV10 against rev-vdW-DF2": {"on_each_member's_sign": {"agree": 2, "disagree": 0}, "on_each_pair's_order": {"agree": 0, "disagree": 0, "too_close_to_tell": 1}, "mean_difference": -0.095, "mean_absolute_difference_as_percent_of_the_mean_size": 4.2, "mean_absolute_difference_in_changes_between_members_as_percent_of_their_mean_size": null}, "optB88-vdW against rev-vdW-DF2": {"on_each_member's_sign": {"agree": 2, "disagree": 0}, "on_each_pair's_order": {"agree": 0, "disagree": 0, "too_close_to_tell": 1}, "mean_difference": -0.37, "mean_absolute_difference_as_percent_of_the_mean_size": 16.4, "mean_absolute_difference_in_changes_between_members_as_percent_of_their_mean_size": null}, "BEEF-vdW against rev-vdW-DF2": {"on_each_member's_sign": {"agree": 2, "disagree": 0}, "on_each_pair's_order": {"agree": 0, "disagree": 0, "too_close_to_tell": 1}, "mean_difference": 0.465, "mean_absolute_difference_as_percent_of_the_mean_size": 20.6, "mean_absolute_difference_in_changes_between_members_as_percent_of_their_mean_size": null}}}, {"quantity": "the change of work function, in eV", "methods_and_checks": ["Plane-wave PAW DFT in VASP 6.6.1, at 0 K with no vibrations. rev-vdW-DF2 relaxed the structures, and r²SCAN+rVV10, optB88-vdW and BEEF-vdW are single points on those. Each member's value is that of its density nearest to close packing, of up to three, leaving out any so crowded that a sparser layer is over 0.1 eV lower per molecule and lower even per area, and if possible any with an unbound molecule. Its note gives that density, which also moves its values. These calculations missed our marks against measured monolayers, as their changes of work function are off by 69 to 87%, mostly too negative, and their energies are unchecked. A second, harder search of 55 random layers found a packing over 0.1 eV lower for 3 of them, by up to 0.3 eV (16%). It moved their changes of work function, which depend strongly on the packing, by about 0.14 eV (12%) on average, and by up to 1.6 eV."], "members": [{"member": "Si(100)-(2×1), with one H on each dimer atom", "note": "At 3.38 molecules per nm².", "rev-vdW-DF2": -0.54, "r²SCAN+rVV10": -0.52, "optB88-vdW": -0.53, "BEEF-vdW": -0.54}, {"member": "Si(111), with one H on each top Si atom", "note": "At 3.91 molecules per nm².", "rev-vdW-DF2": -0.5, "r²SCAN+rVV10": -0.48, "optB88-vdW": -0.5, "BEEF-vdW": -0.5}], "agreement": {"margin": 0.3, "all methods": {"on_each_member's_sign": {"agree": 2, "disagree": 0}, "on_each_pair's_order": {"agree": 0, "disagree": 0, "too_close_to_tell": 1}}, "r²SCAN+rVV10 against rev-vdW-DF2": {"on_each_member's_sign": {"agree": 2, "disagree": 0}, "on_each_pair's_order": {"agree": 0, "disagree": 0, "too_close_to_tell": 1}, "mean_difference": 0.02, "mean_absolute_difference_as_percent_of_the_mean_size": 3.8, "mean_absolute_difference_in_changes_between_members_as_percent_of_their_mean_size": null}, "optB88-vdW against rev-vdW-DF2": {"on_each_member's_sign": {"agree": 2, "disagree": 0}, "on_each_pair's_order": {"agree": 0, "disagree": 0, "too_close_to_tell": 1}, "mean_difference": 0.005, "mean_absolute_difference_as_percent_of_the_mean_size": 1.0, "mean_absolute_difference_in_changes_between_members_as_percent_of_their_mean_size": null}, "BEEF-vdW against rev-vdW-DF2": {"on_each_member's_sign": {"agree": 2, "disagree": 0}, "on_each_pair's_order": {"agree": 0, "disagree": 0, "too_close_to_tell": 1}, "mean_difference": 0.0, "mean_absolute_difference_as_percent_of_the_mean_size": 0.0, "mean_absolute_difference_in_changes_between_members_as_percent_of_their_mean_size": null}}}]}